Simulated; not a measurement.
{"series": "Paramagnetic pairs with Ca on a site of Al in α-Al₂O₃, at the charge +1", "what_changes": "its partner (a small v is a vacancy)", "about": "These values are gathered from the members' own records, and the series may have further members that aren't given here. A pair of members is compared in the methods that have both. The methods disagree on it if two put it in opposite orders, each by more than any stated margin, and it's otherwise too close to tell if one is within that margin. Signs are counted likewise. A percentage is null where the mean size is within the margin. Agreement between methods doesn't show that they're right.", "quantities": [{"quantity": "the principal hyperfine coupling of ²⁷Al, for the shell and along the axis where it's largest in HSE06, in MHz", "methods_and_checks": ["These are calculated by DFT in VASP, in HSE06, a dielectric-dependent PBE0, r²SCAN and PBEsol, all at HSE06's static structure, with no spin–orbit coupling. Even in the hybrids, a small isotropic part can be off by tens of per cent or more for that reason, as each record's tests on radicals show. Each cell has one k-point. For the same spin density a coupling goes as 1/S. Against measured couplings, HSE06's median error in size was 7% for nuclei other than transition-metal guests' own, which passed our check, and 39% for those, which missed it: d³ and d⁵ ions were too small, and the d⁷ and d⁸ ions of Co, Ni and Cu too large."], "members": [{"member": "C_Al, S = 1/2", "note": "perhaps not the lowest state", "HSE06": -27.5, "DD-PBE0": -29.1, "r²SCAN": -23.6, "PBEsol": -20.7}, {"member": "Cl_O, S = 1/2", "HSE06": -22.9, "DD-PBE0": -25.2, "r²SCAN": -18.4, "PBEsol": -15.0}, {"member": "Cu_i, S = 1/2", "note": "the PAW file's error in its metal's a is large", "HSE06": -7.42, "DD-PBE0": -7.42, "r²SCAN": -7.02, "PBEsol": -6.91}, {"member": "F_O, S = 1/2", "HSE06": -24.2, "DD-PBE0": -26.8, "r²SCAN": -18.9, "PBEsol": -15.2}, {"member": "Ge_Al, S = 1/2", "HSE06": -24.1, "DD-PBE0": -26.6, "r²SCAN": -19.0, "PBEsol": -15.4}, {"member": "H_i, S = 1/2", "HSE06": -21.8, "DD-PBE0": -24.0, "r²SCAN": -17.8, "PBEsol": -14.5}, {"member": "Hf_Al, S = 1/2", "HSE06": -23.7, "DD-PBE0": -26.2, "r²SCAN": -18.7, "PBEsol": -15.2}, {"member": "N_O, S = 1/2", "note": "never the lowest charge", "HSE06": 19.6, "DD-PBE0": 19.1, "r²SCAN": 20.4, "PBEsol": 22.2}, {"member": "Si_Al, S = 1/2", "HSE06": -24.2, "DD-PBE0": -26.8, "r²SCAN": -19.1, "PBEsol": -15.4}, {"member": "Zr_Al, S = 1/2", "note": "a small coupling of Zr is rough", "HSE06": -23.4, "DD-PBE0": -25.9, "r²SCAN": -18.5, "PBEsol": -15.1}], "agreement": {"margin": 1.0, "all methods": {"on_each_member's_sign": {"agree": 10, "disagree": 0}, "on_each_pair's_order": {"agree": 24, "disagree": 0, "too_close_to_tell": 21}}, "DD-PBE0 against HSE06": {"on_each_member's_sign": {"agree": 10, "disagree": 0}, "on_each_pair's_order": {"agree": 33, "disagree": 0, "too_close_to_tell": 12}, "mean_difference": -1.93, "mean_absolute_difference_as_percent_of_the_mean_size": 8.8, "mean_absolute_difference_in_changes_between_members_as_percent_of_their_mean_size": 7.8}, "r²SCAN against HSE06": {"on_each_member's_sign": {"agree": 10, "disagree": 0}, "on_each_pair's_order": {"agree": 27, "disagree": 0, "too_close_to_tell": 18}, "mean_difference": 3.9, "mean_absolute_difference_as_percent_of_the_mean_size": 17.8, "mean_absolute_difference_in_changes_between_members_as_percent_of_their_mean_size": 15.0}, "PBEsol against HSE06": {"on_each_member's_sign": {"agree": 10, "disagree": 0}, "on_each_pair's_order": {"agree": 24, "disagree": 0, "too_close_to_tell": 21}, "mean_difference": 6.84, "mean_absolute_difference_as_percent_of_the_mean_size": 31.3, "mean_absolute_difference_in_changes_between_members_as_percent_of_their_mean_size": 23.9}}}, {"quantity": "the principal hyperfine coupling of ¹⁷O, for the shell and along the axis where it's largest in HSE06, in MHz", "methods_and_checks": ["These are calculated by DFT in VASP, in HSE06, a dielectric-dependent PBE0, r²SCAN and PBEsol, all at HSE06's static structure, with no spin–orbit coupling. Even in the hybrids, a small isotropic part can be off by tens of per cent or more for that reason, as each record's tests on radicals show. Each cell has one k-point. For the same spin density a coupling goes as 1/S. Against measured couplings, HSE06's median error in size was 7% for nuclei other than transition-metal guests' own, which passed our check, and 39% for those, which missed it: d³ and d⁵ ions were too small, and the d⁷ and d⁸ ions of Co, Ni and Cu too large."], "members": [{"member": "C_Al, S = 1/2", "note": "perhaps not the lowest state", "HSE06": -290.0, "DD-PBE0": -306.0, "r²SCAN": -303.0, "PBEsol": -216.0}, {"member": "Cl_O, S = 1/2", "HSE06": -237.0, "DD-PBE0": -249.0, "r²SCAN": -245.0, "PBEsol": -177.0}, {"member": "Cu_i, S = 1/2", "note": "the PAW file's error in its metal's a is large", "HSE06": -76.7, "DD-PBE0": -74.6, "r²SCAN": -87.6, "PBEsol": -79.2}, {"member": "F_O, S = 1/2", "HSE06": -221.0, "DD-PBE0": -233.0, "r²SCAN": -223.0, "PBEsol": -160.0}, {"member": "Ge_Al, S = 1/2", "HSE06": -222.0, "DD-PBE0": -234.0, "r²SCAN": -227.0, "PBEsol": -163.0}, {"member": "H_i, S = 1/2", "HSE06": -242.0, "DD-PBE0": -256.0, "r²SCAN": -251.0, "PBEsol": -182.0}, {"member": "Hf_Al, S = 1/2", "HSE06": -220.0, "DD-PBE0": -232.0, "r²SCAN": -225.0, "PBEsol": -163.0}, {"member": "N_O, S = 1/2", "note": "never the lowest charge", "HSE06": -182.0, "DD-PBE0": -185.0, "r²SCAN": -189.0, "PBEsol": -163.0}, {"member": "Si_Al, S = 1/2", "HSE06": -224.0, "DD-PBE0": -236.0, "r²SCAN": -229.0, "PBEsol": -165.0}, {"member": "Zr_Al, S = 1/2", "note": "a small coupling of Zr is rough", "HSE06": -221.0, "DD-PBE0": -234.0, "r²SCAN": -226.0, "PBEsol": -164.0}], "agreement": {"margin": 1.0, "all methods": {"on_each_member's_sign": {"agree": 10, "disagree": 0}, "on_each_pair's_order": {"agree": 34, "disagree": 1, "too_close_to_tell": 10}}, "DD-PBE0 against HSE06": {"on_each_member's_sign": {"agree": 10, "disagree": 0}, "on_each_pair's_order": {"agree": 40, "disagree": 0, "too_close_to_tell": 5}, "mean_difference": -10.4, "mean_absolute_difference_as_percent_of_the_mean_size": 5.1, "mean_absolute_difference_in_changes_between_members_as_percent_of_their_mean_size": 10.1}, "r²SCAN against HSE06": {"on_each_member's_sign": {"agree": 10, "disagree": 0}, "on_each_pair's_order": {"agree": 40, "disagree": 0, "too_close_to_tell": 5}, "mean_difference": -6.99, "mean_absolute_difference_as_percent_of_the_mean_size": 3.3, "mean_absolute_difference_in_changes_between_members_as_percent_of_their_mean_size": 7.0}, "PBEsol against HSE06": {"on_each_member's_sign": {"agree": 10, "disagree": 0}, "on_each_pair's_order": {"agree": 34, "disagree": 1, "too_close_to_tell": 10}, "mean_difference": 50.4, "mean_absolute_difference_as_percent_of_the_mean_size": 23.8, "mean_absolute_difference_in_changes_between_members_as_percent_of_their_mean_size": 41.3}}}]}